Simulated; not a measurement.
{"material": "Fm-3m La(111) on Fddd RuGa₂(010)", "family": "metals on semiconductors and insulators", "design": {"substrate": "RuGa2", "film": "La Fm-3m", "fit": 1}, "method": "One abrupt interface between two stoichiometric slabs in vacuum, at 0 K, with the film strained to the substrate. Indices are on the axes of each space group's standard setting. Each crystal was relaxed beforehand in r²SCAN+rVV10 in VASP. The learned potential PET-MAD ranked its faces and endings, and with D3 chose the arrangement, and but for magnetic metals and some other magnets set the film's thinning and inner displacements and each slab's far face, which DFT holds as they are. r²SCAN+rVV10 in our DFT code (PAW, 480 eV, dipole correction) relaxed up to 6 Å on each side of the interface, and the same atoms of each slab alone, for up to three pairs of endings. The values are those of the pair with the highest work of separation less the cost of its two cuts, which is the potential's less what the bare slabs gain in DFT. Band edges are those of the unstrained bulk crystals in HSE06, plus any spin–orbit shift from r²SCAN in VASP, lined up by the atoms' potentials in each slab's middle, and followed to the interface along any field there.", "check_against_measurements": {"summary": "The barriers were compared with published measurements on 249 pairs, whatever face was measured and with a pair's two barriers related by its measured gap, and were 0.45 eV off for electrons and 0.53 for holes (root mean square), with the largest misses on wide gaps. Their differences between two substrates under one metal beat predicting none, though for electrons only narrowly without the gaps of over 5 eV, but those between two metals on one substrate didn't: they were 0.44 eV off against 0.38, though 70% of those measured at 0.2 eV or more had the right sign. The works were compared with those of 62 pairs, mostly from liquid drops on ceramics or glass and then raised by 28% (the median by which the solid metals' calculated surface energies exceed their liquids' measured surface tensions), and were 0.76 J/m² too high on average, most of all on nitrides, SiC and diamond, and their differences were worse than predicting none (1.04 against 0.54 J/m²). The dipole is unchecked. Where two metals' barriers were calculated to differ by 0.65 eV or more, the measured difference was typically a third of that, so a ranking of metals is the calculation's, and may not hold in real contacts. The 25 electron barriers that were calculated at 0.6 eV or less, with 1.5 eV or more for holes, were 0.5 eV too low on average. About a fifth of the library was added after this comparison: most of its magnets, ordered alloys and semimetals, every crystal of over 24 atoms, and those with Pr, Nd or a noble gas. Eleven electron barriers with those metals, seven of them Cr's, were then 0.77 eV off, or 0.43 without Cr on BN, which was 2.2 eV too low. Three more were stopped unfinished.", "properties": {"electron barrier": {"bar": "missed, with an error in a change of substrate of 0.63 eV, against a bar of 0.40 and 1.31 for predicting no change", "least_change_taken_as_resolved": "0.65 eV"}, "hole barrier": {"bar": "missed, with an error in a change of substrate of 0.80 eV, against a bar of 0.40 and 1.71 for predicting no change", "least_change_taken_as_resolved": "0.8 eV"}}, "failed": {"a barrier's change between two metals on one substrate": "an error of 0.44 eV, against a bar of 0.40 and 0.38 for predicting no change", "work of separation": "an error in a change of 1.04 J/m², against a bar of 0.45 and 0.54 for predicting no change"}}, "known_limit": "Against measurements of liquid metals on crystals with a gap, this method's works of separation did worse than predicting no change. They are those of ideal, clean faces, and can be many times the measured ones, above all on diamond, SiC and nitrides.", "warnings": ["Nothing tests how far the two crystals would react in time, or whether this interface could be grown. Other faces, endings or oxygen contents can give very different values."], "caution": "Some of these results are doubtful; see the notes after them.", "substrate": {"formula": "RuGa2", "space_group": "Fddd", "lattice_lengths_A": [4.714, 8.158, 8.668], "face": "(010)", "cells_in_the_ending": 1, "outer_planes_before_relaxing": "Ga, Ru at 0.7 Å, Ga at 1.3 Å, Ga at 2.0 Å", "on_the_relaxed_bare_face": "each element's outermost atom lies at a depth of 0.0 Å for Ga and 0.7 Å for Ru", "hse06_gap_eV": 0.59, "r2scan_rvv10_gap_without_spin_orbit_coupling_eV": 0.28, "spin_orbit_coupling_included": true, "bare_ionisation_energy_eV": 4.72, "bare_electron_affinity_eV": 4.13}, "film": {"formula": "La", "space_group": "Fm-3m", "lattice_lengths_A": [5.255, 5.255, 5.255], "face": "(111)", "cells_in_the_ending": 1, "outer_planes_before_relaxing": "La, La at 3.0 Å", "note": "The lattice lengths are the unstrained crystal's, and the bare levels the strained film's.", "bare_work_function_eV": 3.38}, "fit": "7 cells of La(111) on 4 of RuGa₂(010), with [12-3] along [100], in 81.7 Å² and 160 atoms; the film is strained by +1.8% and −4.1% in the plane and +1.6% along its normal", "values": {"electron_barrier_eV": 0.76, "hole_barrier_eV": -0.17, "work_of_separation_J_per_m2": 3.05, "shortest_distance_across_A": 2.65, "interface_dipole_eV": -1.51}, "standard_errors": {"electron_barrier_eV": 0.17, "hole_barrier_eV": 0.17, "interface_dipole_eV": 0.17}, "definitions": {"electron_barrier_eV": "The substrate's conduction edge less the Fermi level.", "hole_barrier_eV": "The Fermi level less the substrate's valence edge.", "work_of_separation_J_per_m2": "The energy to part the interface into two relaxed slabs, with the film still strained.", "shortest_distance_across_A": "The shortest distance between an atom of the substrate and one of the film.", "interface_dipole_eV": "How far joining raises the film's levels against the substrate's, from where a common vacuum level puts them.", "standard_errors": "Rough allowances for tied endings, a field in a slab, charge in r²SCAN's bands or a semimetal's gap on the k-mesh. They aren't statistical, and leave out the method's own error."}, "search": ["the learned potential PET-MAD, with D3's dispersion, relaxed 32 placings, and has a work of separation of 2.90 J/m² for this one", "RuGa₂ ends, before relaxing and in one cell of its face, in Ga, Ru at 0.7 Å, Ga at 1.3 Å, Ga at 2.0 Å"], "other_endings": [], "bonding": "shortest distance across 2.65 Å (La–Ru, the film's atom first); contacts within 1.17 times their covalent radii and 0.7 Å of both atoms' shortest: La–Ru 8.6 per nm² at 2.65–3.33 Å, La–Ga 20.8 per nm² at 2.99–3.61 Å", "structure": {"cell_A": [[9.428, 0.0, 0.0], [4.714, 8.668, 0.0], [0.0, 0.0, 46.08]], "symbols": "Ga Ru Ga Ga Ru Ga Ga Ru Ga Ga Ru Ga Ga Ru Ga Ga Ru Ga Ga Ru Ga Ga Ru Ga Ga Ru Ga Ga Ru Ga Ga Ru Ga Ga Ru Ga Ga Ru Ga Ga Ru Ga Ga Ru Ga Ga Ru Ga Ga Ru Ga Ga Ru Ga Ga Ru Ga Ga Ru Ga Ga Ru Ga Ga Ru Ga Ga Ru Ga Ga Ru Ga Ga Ru Ga Ga Ru Ga Ga Ru Ga Ga Ru Ga Ga Ru Ga Ga Ru Ga Ga Ru Ga Ga Ru Ga Ga Ru Ga Ga Ru Ga Ga Ru Ga Ga Ru Ga Ga Ru Ga Ga Ru Ga Ga Ru Ga Ga Ru Ga Ga Ru Ga Ga Ru Ga Ga Ru Ga Ga Ru Ga La La La La La La La La La La La La La La La La La La La La La La La La La La La La", "substrate_atoms": 132, "positions_from_the_learned_potential_A": [[4.74, 8.65, 6.95], [1.19, 2.16, 7.69], [7.09, 8.67, 8.13], [3.54, 2.17, 8.78], [4.72, 8.67, 9.65], [1.18, 2.16, 10.21], [7.07, 8.66, 10.94], [3.54, 2.17, 11.64], [0.0, 0.0, 12.25], [1.18, 2.17, 12.97], [2.36, 0.0, 13.63], [3.54, 2.17, 14.29], [0.0, 0.0, 15.01], [1.18, 2.17, 15.67], [2.36, 0.0, 16.33], [3.54, 2.17, 17.05], [0.0, 0.0, 17.71], [1.18, 2.17, 18.37], [2.36, 0.0, 19.09], [3.54, 2.17, 19.75], [0.0, 0.0, 20.41], [1.18, 2.17, 21.13], [2.36, 0.0, 21.79], [3.54, 2.17, 22.45], [0.0, 0.0, 23.17], [1.18, 2.16, 23.81], [7.06, 8.66, 24.52], [3.53, 2.16, 25.17], [9.43, 0.0, 25.85], [1.22, 2.15, 26.67], [7.09, 8.65, 27.43], [3.58, 2.17, 27.78], [9.47, 0.16, 28.54], [2.38, 4.32, 6.95], [3.55, 6.49, 7.69], [4.73, 4.33, 8.13], [5.9, 6.5, 8.78], [2.36, 4.33, 9.65], [3.54, 6.5, 10.21], [4.72, 4.33, 10.94], [5.89, 6.5, 11.64], [2.36, 4.33, 12.25], [3.54, 6.5, 12.97], [4.71, 4.33, 13.63], [5.89, 6.5, 14.29], [2.36, 4.33, 15.01], [3.54, 6.5, 15.67], [4.71, 4.33, 16.33], [5.89, 6.5, 17.05], [2.36, 4.33, 17.71], [3.54, 6.5, 18.37], [4.71, 4.33, 19.09], [5.89, 6.5, 19.75], [2.36, 4.33, 20.41], [3.54, 6.5, 21.13], [4.71, 4.33, 21.79], [5.89, 6.5, 22.45], [2.36, 4.33, 23.17], [3.54, 6.5, 23.81], [4.71, 4.34, 24.48], [5.87, 6.51, 25.23], [2.36, 4.34, 25.8], [3.55, 6.48, 26.64], [4.76, 4.34, 27.25], [5.86, 6.51, 27.93], [2.46, 4.35, 28.37], [9.45, 8.65, 6.95], [5.9, 2.16, 7.69], [11.8, 8.67, 8.13], [8.26, 2.17, 8.78], [9.43, 8.67, 9.65], [5.9, 2.16, 10.21], [11.79, 8.66, 10.94], [8.25, 2.17, 11.64], [4.71, 0.0, 12.25], [5.89, 2.17, 12.97], [7.07, 0.0, 13.63], [8.25, 2.17, 14.29], [4.71, 0.0, 15.01], [5.89, 2.17, 15.67], [7.07, 0.0, 16.33], [8.25, 2.17, 17.05], [4.71, 0.0, 17.71], [5.89, 2.17, 18.37], [7.07, 0.0, 19.09], [8.25, 2.17, 19.75], [4.71, 0.0, 20.41], [5.89, 2.17, 21.13], [7.07, 0.0, 21.79], [8.25, 2.17, 22.45], [4.71, 0.0, 23.17], [5.9, 2.17, 23.81], [11.78, 8.67, 24.46], [8.26, 2.17, 25.13], [9.43, 8.66, 25.81], [5.9, 2.16, 26.61], [11.84, 8.65, 27.16], [8.26, 2.19, 27.69], [4.88, 0.07, 28.37], [7.09, 4.32, 6.95], [8.26, 6.49, 7.69], [9.45, 4.33, 8.13], [10.61, 6.5, 8.78], [7.07, 4.33, 9.65], [8.25, 6.5, 10.21], [9.43, 4.33, 10.94], [10.61, 6.5, 11.64], [7.07, 4.33, 12.25], [8.25, 6.5, 12.97], [9.43, 4.33, 13.63], [10.61, 6.5, 14.29], [7.07, 4.33, 15.01], [8.25, 6.5, 15.67], [9.43, 4.33, 16.33], [10.61, 6.5, 17.05], [7.07, 4.33, 17.71], [8.25, 6.5, 18.37], [9.43, 4.33, 19.09], [10.61, 6.5, 19.75], [7.07, 4.33, 20.41], [8.25, 6.5, 21.13], [9.43, 4.33, 21.79], [10.61, 6.5, 22.45], [7.07, 4.33, 23.17], [8.25, 6.5, 23.82], [9.43, 4.34, 24.46], [10.6, 6.5, 25.15], [7.07, 4.34, 25.82], [8.19, 6.52, 26.62], [9.4, 4.35, 27.16], [10.57, 6.47, 27.74], [7.03, 4.25, 28.48], [5.96, 0.15, 39.13], [3.93, 0.55, 36.32], [7.76, 7.27, 33.65], [3.0, 1.43, 30.44], [10.0, 5.1, 39.13], [7.97, 5.51, 36.32], [7.13, 3.95, 33.03], [8.37, 6.52, 30.01], [7.31, 7.58, 39.13], [5.27, 7.98, 36.32], [3.99, 6.14, 33.76], [5.46, 7.86, 31.3], [6.63, 3.86, 39.13], [4.6, 4.27, 36.32], [3.61, 2.2, 33.37], [4.71, 4.46, 30.56], [3.94, 6.34, 39.13], [11.34, 6.75, 36.32], [10.56, 4.74, 32.96], [12.11, 6.87, 30.01], [3.27, 2.62, 39.13], [10.66, 3.03, 36.32], [9.37, 1.39, 33.42], [9.74, 3.23, 30.1], [9.33, 1.39, 39.13], [7.3, 1.79, 36.32], [6.01, 0.13, 33.01], [6.82, 1.57, 30.18]], "relaxed_positions_A": [[4.74, 8.65, 6.95], [1.19, 2.16, 7.69], [7.09, 8.67, 8.13], [3.54, 2.17, 8.78], [4.72, 8.67, 9.65], [1.18, 2.16, 10.21], [7.07, 8.66, 10.94], [3.54, 2.17, 11.64], [0.0, 0.0, 12.25], [1.18, 2.17, 12.97], [2.36, 0.0, 13.63], [3.54, 2.17, 14.29], [0.0, 0.0, 15.01], [1.18, 2.17, 15.67], [2.36, 0.0, 16.33], [3.54, 2.17, 17.05], [0.0, 0.0, 17.71], [1.18, 2.17, 18.37], [2.36, 0.0, 19.09], [3.54, 2.17, 19.75], [0.0, 0.0, 20.41], [1.18, 2.17, 21.13], [2.36, 0.0, 21.79], [3.54, 2.17, 22.45], [0.0, 0.0, 23.17], [1.18, 2.16, 23.84], [7.06, 8.66, 24.52], [3.53, 2.17, 25.19], [9.43, -0.0, 25.89], [1.23, 2.17, 26.73], [7.1, 8.68, 27.33], [3.58, 2.18, 27.85], [9.5, 0.08, 28.52], [2.38, 4.32, 6.95], [3.55, 6.49, 7.69], [4.73, 4.33, 8.13], [5.9, 6.5, 8.78], [2.36, 4.33, 9.65], [3.54, 6.5, 10.21], [4.72, 4.33, 10.94], [5.89, 6.5, 11.64], [2.36, 4.33, 12.25], [3.54, 6.5, 12.97], [4.71, 4.33, 13.63], [5.89, 6.5, 14.29], [2.36, 4.33, 15.01], [3.54, 6.5, 15.67], [4.71, 4.33, 16.33], [5.89, 6.5, 17.05], [2.36, 4.33, 17.71], [3.54, 6.5, 18.37], [4.71, 4.33, 19.09], [5.89, 6.5, 19.75], [2.36, 4.33, 20.41], [3.54, 6.5, 21.13], [4.71, 4.33, 21.79], [5.89, 6.5, 22.45], [2.36, 4.33, 23.17], [3.54, 6.51, 23.83], [4.71, 4.33, 24.47], [5.87, 6.5, 25.21], [2.35, 4.34, 25.85], [3.53, 6.48, 26.65], [4.77, 4.33, 27.19], [5.85, 6.5, 27.95], [2.55, 4.41, 28.43], [9.45, 8.65, 6.95], [5.9, 2.16, 7.69], [11.8, 8.67, 8.13], [8.26, 2.17, 8.78], [9.43, 8.67, 9.65], [5.9, 2.16, 10.21], [11.79, 8.66, 10.94], [8.25, 2.17, 11.64], [4.71, 0.0, 12.25], [5.89, 2.17, 12.97], [7.07, 0.0, 13.63], [8.25, 2.17, 14.29], [4.71, 0.0, 15.01], [5.89, 2.17, 15.67], [7.07, 0.0, 16.33], [8.25, 2.17, 17.05], [4.71, 0.0, 17.71], [5.89, 2.17, 18.37], [7.07, 0.0, 19.09], [8.25, 2.17, 19.75], [4.71, 0.0, 20.41], [5.89, 2.17, 21.13], [7.07, 0.0, 21.79], [8.25, 2.17, 22.45], [4.71, 0.0, 23.17], [5.89, 2.17, 23.84], [11.79, 8.67, 24.47], [8.28, 2.17, 25.17], [9.42, 8.66, 25.86], [5.91, 2.15, 26.65], [11.84, 8.65, 27.17], [8.27, 2.16, 27.8], [4.9, 0.13, 28.42], [7.09, 4.32, 6.95], [8.26, 6.49, 7.69], [9.45, 4.33, 8.13], [10.61, 6.5, 8.78], [7.07, 4.33, 9.65], [8.25, 6.5, 10.21], [9.43, 4.33, 10.94], [10.61, 6.5, 11.64], [7.07, 4.33, 12.25], [8.25, 6.5, 12.97], [9.43, 4.33, 13.63], [10.61, 6.5, 14.29], [7.07, 4.33, 15.01], [8.25, 6.5, 15.67], [9.43, 4.33, 16.33], [10.61, 6.5, 17.05], [7.07, 4.33, 17.71], [8.25, 6.5, 18.37], [9.43, 4.33, 19.09], [10.61, 6.5, 19.75], [7.07, 4.33, 20.41], [8.25, 6.5, 21.13], [9.43, 4.33, 21.79], [10.61, 6.5, 22.45], [7.07, 4.33, 23.17], [8.25, 6.5, 23.84], [9.44, 4.34, 24.46], [10.61, 6.51, 25.15], [7.06, 4.33, 25.84], [8.19, 6.51, 26.63], [9.42, 4.34, 27.15], [10.53, 6.48, 27.79], [7.06, 4.25, 28.44], [4.81, 0.72, 39.43], [2.78, 1.13, 36.62], [8.32, 7.87, 33.51], [3.23, 1.65, 30.65], [8.85, 5.68, 39.43], [6.82, 6.08, 36.62], [7.5, 4.32, 33.44], [8.02, 6.71, 29.96], [6.16, 8.15, 39.43], [4.13, 8.56, 36.62], [4.93, 6.5, 33.88], [5.19, 8.48, 31.47], [5.49, 4.44, 39.43], [3.45, 4.84, 36.62], [4.33, 3.18, 33.71], [4.91, 4.88, 30.54], [2.79, 6.91, 39.43], [10.19, 7.32, 36.62], [11.02, 5.45, 33.54], [11.72, 7.01, 30.1], [2.12, 3.2, 39.43], [9.51, 3.6, 36.62], [10.29, 1.93, 33.72], [9.73, 3.5, 30.17], [8.18, 1.96, 39.43], [6.15, 2.37, 36.62], [6.84, 0.57, 33.64], [6.74, 1.81, 30.27]], "largest_force_eV_per_A": 0.056}, "notes_on_the_results": {"warnings": ["The slab of RuGa₂ carries a field, by which its levels are put 0.18 eV lower at the interface than in its middle. The values are less sure for that.", "Alone, the slab of RuGa₂ has states deep in its gap, as a face that isn't fully reconstructed does. Its bare levels, the dipole and the work may therefore be far from a real surface's, and so may the line-up where the crystals hardly bond.", "A negative barrier's size isn't reliable, since the edges were corrected after the charge had settled, and the k-mesh misses the band's extremum. It means that there is little or no barrier, and that the other is about the gap.", "The joined cell has rearranged, moving an atom of La in La by 1.4 Å, and another search could end elsewhere."]}, "run_times": ["structure search with the learned potential PET-MAD and D3 (160 atoms): 268 s on 16 vCPUs (AMD EPYC).", "r²SCAN+rVV10 potentials and edges of a bulk crystal in our DFT code (6 atoms): 5 s on 16 vCPUs (AMD EPYC).", "HSE06 band edges of a bulk crystal in our DFT code (6 atoms): 21 s on 16 vCPUs (AMD EPYC).", "r²SCAN+rVV10 relaxation of a slab in our DFT code, 4 runs (132 to 160 atoms): 243 to 1,828 s each on 16 vCPUs (AMD EPYC).", "r²SCAN+rVV10 single point of a slab in our DFT code (160 atoms): 296 s on 60 vCPUs (AMD EPYC).", "r²SCAN+rVV10 single point of a slab in our DFT code (132 atoms): 262 s on 16 vCPUs (AMD EPYC).", "r²SCAN+rVV10 relaxation of a slab in our DFT code, 3 runs (28 atoms): 108 to 581 s each on 16 vCPUs (AMD EPYC, Intel Xeon).", "r²SCAN+rVV10 single point of a slab in our DFT code (28 atoms): 125 s on 16 vCPUs (AMD EPYC)."]}